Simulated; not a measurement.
{"series": "Thermal ALD from Ni(tmeda)Cl2 and Si3H8", "what_changes": "the film or its face", "about": "These values are gathered from the members' own records, and the series may have further members that aren't given here. A pair of members is compared in the methods that have both. The methods disagree on it if two put it in opposite orders, each by more than any stated margin, and it's otherwise too close to tell if one is within that margin. Signs are counted likewise. A percentage is null where the mean size is within the margin. Agreement between methods doesn't show that they're right.", "quantities": [{"quantity": "the lowest temperature at which the film grows, limited or not, in K", "methods_and_checks": ["Our own mean-field simulations of thermal ALD on one face of the film, every 25 °C from 50 to 650 °C, with rate constants from plane-wave DFT: rev-vdW-DF2's structures and vibrations, and each functional's single points. The model has only the film's own surface and buries free carbon only where a quantity says so, so it can miss the decomposition that ends a real window. It assumes that by-products never return, so that an uphill cycle can run, that a dose of Si or B limits itself, and that just one layer of a compound film can react in a cycle, and mixes freely. It also assumes that H and a co-reactant's own species don't crowd the precursor's, though in DFT's layers they do. Many windows rest on that, so a note gives rev-vdW-DF2's value with shared crowding where it differs. Each cycle has its own list of steps, whose choice can change a carbon-bearing precursor's growth hundreds of times, and decide whether there is any. A full layer can jam, since a step's products need their whole size in it, which can give a false lack of growth. Growth can be very sensitive to those sizes: making one residue 7% smaller cut one cycle's a hundredfold, and giving fragments that differ only in H their own sizes, in place of one, moved some onsets by over 200 K, in several functionals alike. Growth counts as the film's where it's near its composition, the precursor doesn't go on depositing with its residues, and no one foreign solid stays favoured, with over one atom a nm² of its foreign elements on the face, through all the doses (in unlimited growth, the precursor's) of the last cycle, or of most of the last ones where they swing. One usually is after some dose, so a real film may be impure. Growth doesn't count as self-limited where a longer dose of the precursor, or of a co-reactant with Al or Zn, was found to raise the deposit steeply, to several layers. All four functionals put every checked deposition from a halide, a carbonyl or RuO4 too far uphill, by about half of its enthalpy's mean size, so a lack of growth, or etching, may be false even where they agree. This model missed our pass mark against published processes (70% of each outcome right, and temperatures within 50 K, better than guessing their median and 75% in order). So did an earlier version, whose cases guided its changes. It ran at its own doses, on flat faces, and is fitted to no case, but wasn't built blind to any. Growth counted, self-limited or not, at any temperature that the paper tried, unless one foreign solid stayed favoured. The figures are rev-vdW-DF2's. Its new cases are too few for a pass. Of 6 processes that grew the metal, it grew it in 3, but all of those are just old cases with one more dose. In 6 that grew an oxide or a nitride, it grew no metal, but nothing else either. For 7 precursors, its temperatures of decomposition were a mean 219 K from the published ones (42% of the absolute temperature; +162 K with its sign), or 120 K (23%; +40 K) if their carbon can become graphite, against 85 K for guessing their median. Many of the published ones are only upper bounds, and one is disputed. On the old cases, which are no test of the changes, it grew the metal in 19 of the 24 that did (RPBE in 4, and rev-vdW-DF2 in 2 if every adsorbate crowds every other), and wrongly in 3 of the 11 that didn't. It was off by 78 K (16%; +58 K) in 18 lowest reported temperatures of growth, against 47 K for guessing, and by 267 K (50%; +255 K) in 8 of decomposition, or 126 K (24%; +37 K) with graphite, against 86 K. Temperatures outside 50 to 650 °C count as those ends, and without graphite 9 of the 15 precursors didn't decompose below 650 °C. Most of the processes that grew the metal burn the ligands of Ru, Rh or Ir, and none confirms the model's growth from a chloride, or of a silicide or an aluminide. The model also missed our pass mark on published processes for Co, Cu, Ni, Pt, W and four nitrides, with no silicide or aluminide among them. They were listed beforehand, but the model was then changed after runs on closely related cycles, and a few weren't calculated. In rev-vdW-DF2 it grew the metal in 13 of 15 that did (7 if every adsorbate crowds every other, and 4 in RPBE), though two of those were only a Cu precursor's own decomposition. The count stayed at 13 until more of nitrogen's steps were added, which made it 14, but that came after these results had been seen, so the gain is no test. It grew the metal in just 2 of 12 more that had been set aside as poorer tests. It grew a conducting nitride in 2 of 10 that did, and only from 450 °C. Of 28 that gave an oxide, another nitride or nothing, it wrongly grew the conductor in 11 (4 with that crowding), and nothing in 14. With O₂ or O₃ as the only co-reactant, all 12 processes of Co, Cu, Ni and W really gave oxides, but it gave the metal in 7. It was off by a mean 122 K (23% of the absolute temperature; +89 K with its sign) in 11 lowest reported temperatures of growth, most of all on the nitrides, against 79 K for guessing their median. In 11 temperatures of decomposition, many only bounds and none on Cu or Ni, it was off by 264 K (51%; +264 K), or 135 K (26%; +84 K) with graphite, against 66 K. Those figures count as 650 °C the 2 that didn't grow below that, and the 7 that didn't decompose (1 with graphite)."], "members": [{"member": "NiSi(010)", "note": "None up to 923 K in rev-vdW-DF2. Perhaps lower in r²SCAN+rVV10 and optB88-vdW. Any metal from the precursor by itself grows at this compound face's rates, though it would soon cover the face, so such growth may be false. The precursor's carbon has no sink in the model's main runs, so any that stays shuts the face, and limits the growth by assumption. A lack of deposition by the precursor alone, or a window's upper end, is therefore no sign that it's stable. Each functional takes free Ni(tmeda)Cl2 at its own lowest spin, with 0 unpaired electrons in rev-vdW-DF2, but 2 in r²SCAN+rVV10 and 2 in RPBE. On the face they all began from rev-vdW-DF2's spin, so one that favours another may bind it too weakly, by up to several tenths of an eV. Such swings need the model's uniform layer, and may not be real. In rev-vdW-DF2 at 50 to 400 °C a dose converts or removes nearly all of the main solid in the one layer within reach, so with a deeper reach it might go on. Near or below the simulated amounts of Ni*, DFT's layers rebuild the face or react, so their saturation is unsure, and a real face may go on reacting.", "r²SCAN+rVV10": 323.0, "optB88-vdW": 323.0}, {"member": "NiSi(111)", "note": "With shared crowding, none. Any metal from the precursor by itself grows at this compound face's rates, though it would soon cover the face, so such growth may be false. The precursor's carbon has no sink in the model's main runs, so any that stays shuts the face, and limits the growth by assumption. A lack of deposition by the precursor alone, or a window's upper end, is therefore no sign that it's stable. In the other limit, if its carbon can also become graphite with no barrier, which may be too easy, the precursor alone first goes on depositing at 650 °C in rev-vdW-DF2. Each functional takes free Ni(tmeda)Cl2 at its own lowest spin, with 0 unpaired electrons in rev-vdW-DF2, but 2 in r²SCAN+rVV10 and 2 in RPBE. On the face they all began from rev-vdW-DF2's spin, so one that favours another may bind it too weakly, by up to several tenths of an eV.", "r²SCAN+rVV10": 448.0, "optB88-vdW": 423.0, "RPBE": 548.0}, {"member": "NiSi₂(111)", "note": "None up to 923 K in RPBE. Any metal from the precursor by itself grows at this compound face's rates, though it would soon cover the face, so such growth may be false. The precursor's carbon has no sink in the model's main runs, so any that stays shuts the face, and limits the growth by assumption. A lack of deposition by the precursor alone, or a window's upper end, is therefore no sign that it's stable. In the other limit, if its carbon can also become graphite with no barrier, which may be too easy, the precursor alone first goes on depositing at 575 °C in rev-vdW-DF2. Each functional takes free Ni(tmeda)Cl2 at its own lowest spin, with 0 unpaired electrons in rev-vdW-DF2, but 2 in r²SCAN+rVV10 and 2 in RPBE. On the face they all began from rev-vdW-DF2's spin, so one that favours another may bind it too weakly, by up to several tenths of an eV. Near or below the simulated amounts of Ni* and Cl*, DFT's layers rebuild the face or react, so their saturation is unsure, and a real face may go on reacting.", "r²SCAN+rVV10": 473.0, "optB88-vdW": 448.0}, {"member": "δ-Ni₂Si(100)", "note": "None up to 923 K in rev-vdW-DF2, r²SCAN+rVV10, optB88-vdW and RPBE. Any metal from the precursor by itself grows at this compound face's rates, though it would soon cover the face, so such growth may be false. The precursor's carbon has no sink in the model's main runs, so any that stays shuts the face, and limits the growth by assumption. A lack of deposition by the precursor alone, or a window's upper end, is therefore no sign that it's stable. In the other limit, if its carbon can also become graphite with no barrier, which may be too easy, the precursor alone first goes on depositing at 350 °C in rev-vdW-DF2. NiCl2 leaves as fast as its vapour pressure in the model allows at 350 to 375 °C in r²SCAN+rVV10. That rate is an upper bound, and the pressure can be several powers of ten off, so any etching, onset or end of growth there is unsure. Each functional takes free Ni(tmeda)Cl2 at its own lowest spin, with 0 unpaired electrons in rev-vdW-DF2, but 2 in r²SCAN+rVV10 and 2 in RPBE. On the face they all began from rev-vdW-DF2's spin, so one that favours another may bind it too weakly, by up to several tenths of an eV. At 50 °C in r²SCAN+rVV10 the cycles don't settle, but swing, and their mean is given. Such swings need the model's uniform layer, and may not be real. In rev-vdW-DF2 at 50 to 400 °C a dose converts or removes nearly all of the main solid in the one layer within reach, so with a deeper reach it might go on. Near or below the simulated amounts of Si*, DFT's layers rebuild the face or react, so their saturation is unsure, and a real face may go on reacting."}]}, {"quantity": "the lowest temperature at which the precursor by itself goes on depositing its metal, or a carbide, nitride, oxide or phosphide of it, in K", "methods_and_checks": ["Our own mean-field simulations of thermal ALD on one face of the film, every 25 °C from 50 to 650 °C, with rate constants from plane-wave DFT: rev-vdW-DF2's structures and vibrations, and each functional's single points. The model has only the film's own surface and buries free carbon only where a quantity says so, so it can miss the decomposition that ends a real window. It assumes that by-products never return, so that an uphill cycle can run, that a dose of Si or B limits itself, and that just one layer of a compound film can react in a cycle, and mixes freely. It also assumes that H and a co-reactant's own species don't crowd the precursor's, though in DFT's layers they do. Many windows rest on that, so a note gives rev-vdW-DF2's value with shared crowding where it differs. Each cycle has its own list of steps, whose choice can change a carbon-bearing precursor's growth hundreds of times, and decide whether there is any. A full layer can jam, since a step's products need their whole size in it, which can give a false lack of growth. Growth can be very sensitive to those sizes: making one residue 7% smaller cut one cycle's a hundredfold, and giving fragments that differ only in H their own sizes, in place of one, moved some onsets by over 200 K, in several functionals alike. Growth counts as the film's where it's near its composition, the precursor doesn't go on depositing with its residues, and no one foreign solid stays favoured, with over one atom a nm² of its foreign elements on the face, through all the doses (in unlimited growth, the precursor's) of the last cycle, or of most of the last ones where they swing. One usually is after some dose, so a real film may be impure. Growth doesn't count as self-limited where a longer dose of the precursor, or of a co-reactant with Al or Zn, was found to raise the deposit steeply, to several layers. All four functionals put every checked deposition from a halide, a carbonyl or RuO4 too far uphill, by about half of its enthalpy's mean size, so a lack of growth, or etching, may be false even where they agree. This model missed our pass mark against published processes (70% of each outcome right, and temperatures within 50 K, better than guessing their median and 75% in order). So did an earlier version, whose cases guided its changes. It ran at its own doses, on flat faces, and is fitted to no case, but wasn't built blind to any. Growth counted, self-limited or not, at any temperature that the paper tried, unless one foreign solid stayed favoured. The figures are rev-vdW-DF2's. Its new cases are too few for a pass. Of 6 processes that grew the metal, it grew it in 3, but all of those are just old cases with one more dose. In 6 that grew an oxide or a nitride, it grew no metal, but nothing else either. For 7 precursors, its temperatures of decomposition were a mean 219 K from the published ones (42% of the absolute temperature; +162 K with its sign), or 120 K (23%; +40 K) if their carbon can become graphite, against 85 K for guessing their median. Many of the published ones are only upper bounds, and one is disputed. On the old cases, which are no test of the changes, it grew the metal in 19 of the 24 that did (RPBE in 4, and rev-vdW-DF2 in 2 if every adsorbate crowds every other), and wrongly in 3 of the 11 that didn't. It was off by 78 K (16%; +58 K) in 18 lowest reported temperatures of growth, against 47 K for guessing, and by 267 K (50%; +255 K) in 8 of decomposition, or 126 K (24%; +37 K) with graphite, against 86 K. Temperatures outside 50 to 650 °C count as those ends, and without graphite 9 of the 15 precursors didn't decompose below 650 °C. Most of the processes that grew the metal burn the ligands of Ru, Rh or Ir, and none confirms the model's growth from a chloride, or of a silicide or an aluminide. The model also missed our pass mark on published processes for Co, Cu, Ni, Pt, W and four nitrides, with no silicide or aluminide among them. They were listed beforehand, but the model was then changed after runs on closely related cycles, and a few weren't calculated. In rev-vdW-DF2 it grew the metal in 13 of 15 that did (7 if every adsorbate crowds every other, and 4 in RPBE), though two of those were only a Cu precursor's own decomposition. The count stayed at 13 until more of nitrogen's steps were added, which made it 14, but that came after these results had been seen, so the gain is no test. It grew the metal in just 2 of 12 more that had been set aside as poorer tests. It grew a conducting nitride in 2 of 10 that did, and only from 450 °C. Of 28 that gave an oxide, another nitride or nothing, it wrongly grew the conductor in 11 (4 with that crowding), and nothing in 14. With O₂ or O₃ as the only co-reactant, all 12 processes of Co, Cu, Ni and W really gave oxides, but it gave the metal in 7. It was off by a mean 122 K (23% of the absolute temperature; +89 K with its sign) in 11 lowest reported temperatures of growth, most of all on the nitrides, against 79 K for guessing their median. In 11 temperatures of decomposition, many only bounds and none on Cu or Ni, it was off by 264 K (51%; +264 K), or 135 K (26%; +84 K) with graphite, against 66 K. Those figures count as 650 °C the 2 that didn't grow below that, and the 7 that didn't decompose (1 with graphite)."], "members": [{"member": "NiSi(010)", "note": "Any metal from the precursor by itself grows at this compound face's rates, though it would soon cover the face, so such growth may be false. The precursor's carbon has no sink in the model's main runs, so any that stays shuts the face, and limits the growth by assumption. A lack of deposition by the precursor alone, or a window's upper end, is therefore no sign that it's stable. Each functional takes free Ni(tmeda)Cl2 at its own lowest spin, with 0 unpaired electrons in rev-vdW-DF2, but 2 in r²SCAN+rVV10 and 2 in RPBE. On the face they all began from rev-vdW-DF2's spin, so one that favours another may bind it too weakly, by up to several tenths of an eV. Near or below the simulated amounts of Ni*, DFT's layers rebuild the face or react, so their saturation is unsure, and a real face may go on reacting."}, {"member": "NiSi(111)", "note": "No temperature can be given in r²SCAN+rVV10 and RPBE. With shared crowding, 898 K. Any metal from the precursor by itself grows at this compound face's rates, though it would soon cover the face, so such growth may be false. The precursor's carbon has no sink in the model's main runs, so any that stays shuts the face, and limits the growth by assumption. A lack of deposition by the precursor alone, or a window's upper end, is therefore no sign that it's stable. In the other limit, if its carbon can also become graphite with no barrier, which may be too easy, the precursor alone first goes on depositing at 650 °C in rev-vdW-DF2. Each functional takes free Ni(tmeda)Cl2 at its own lowest spin, with 0 unpaired electrons in rev-vdW-DF2, but 2 in r²SCAN+rVV10 and 2 in RPBE. On the face they all began from rev-vdW-DF2's spin, so one that favours another may bind it too weakly, by up to several tenths of an eV.", "rev-vdW-DF2": 923.0, "optB88-vdW": 873.0}, {"member": "NiSi₂(111)", "note": "With shared crowding, 898 K. Any metal from the precursor by itself grows at this compound face's rates, though it would soon cover the face, so such growth may be false. The precursor's carbon has no sink in the model's main runs, so any that stays shuts the face, and limits the growth by assumption. A lack of deposition by the precursor alone, or a window's upper end, is therefore no sign that it's stable. In the other limit, if its carbon can also become graphite with no barrier, which may be too easy, the precursor alone first goes on depositing at 575 °C in rev-vdW-DF2. Each functional takes free Ni(tmeda)Cl2 at its own lowest spin, with 0 unpaired electrons in rev-vdW-DF2, but 2 in r²SCAN+rVV10 and 2 in RPBE. On the face they all began from rev-vdW-DF2's spin, so one that favours another may bind it too weakly, by up to several tenths of an eV. Near or below the simulated amounts of Ni* and Cl*, DFT's layers rebuild the face or react, so their saturation is unsure, and a real face may go on reacting.", "rev-vdW-DF2": 848.0, "r²SCAN+rVV10": 848.0, "optB88-vdW": 848.0, "RPBE": 723.0}, {"member": "δ-Ni₂Si(100)", "note": "With shared crowding, 673 K. Any metal from the precursor by itself grows at this compound face's rates, though it would soon cover the face, so such growth may be false. The precursor's carbon has no sink in the model's main runs, so any that stays shuts the face, and limits the growth by assumption. A lack of deposition by the precursor alone, or a window's upper end, is therefore no sign that it's stable. In the other limit, if its carbon can also become graphite with no barrier, which may be too easy, the precursor alone first goes on depositing at 350 °C in rev-vdW-DF2. NiCl2 leaves as fast as its vapour pressure in the model allows at 350 to 375 °C in r²SCAN+rVV10. That rate is an upper bound, and the pressure can be several powers of ten off, so any etching, onset or end of growth there is unsure. Each functional takes free Ni(tmeda)Cl2 at its own lowest spin, with 0 unpaired electrons in rev-vdW-DF2, but 2 in r²SCAN+rVV10 and 2 in RPBE. On the face they all began from rev-vdW-DF2's spin, so one that favours another may bind it too weakly, by up to several tenths of an eV.", "rev-vdW-DF2": 623.0, "r²SCAN+rVV10": 723.0, "optB88-vdW": 673.0, "RPBE": 848.0}]}, {"quantity": "the lowest temperature at which one dose of the precursor by itself leaves a C atom a nm² in broken ligands, in K", "methods_and_checks": ["Our own mean-field simulations of thermal ALD on one face of the film, every 25 °C from 50 to 650 °C, with rate constants from plane-wave DFT: rev-vdW-DF2's structures and vibrations, and each functional's single points. The model has only the film's own surface and buries free carbon only where a quantity says so, so it can miss the decomposition that ends a real window. It assumes that by-products never return, so that an uphill cycle can run, that a dose of Si or B limits itself, and that just one layer of a compound film can react in a cycle, and mixes freely. It also assumes that H and a co-reactant's own species don't crowd the precursor's, though in DFT's layers they do. Many windows rest on that, so a note gives rev-vdW-DF2's value with shared crowding where it differs. Each cycle has its own list of steps, whose choice can change a carbon-bearing precursor's growth hundreds of times, and decide whether there is any. A full layer can jam, since a step's products need their whole size in it, which can give a false lack of growth. Growth can be very sensitive to those sizes: making one residue 7% smaller cut one cycle's a hundredfold, and giving fragments that differ only in H their own sizes, in place of one, moved some onsets by over 200 K, in several functionals alike. Growth counts as the film's where it's near its composition, the precursor doesn't go on depositing with its residues, and no one foreign solid stays favoured, with over one atom a nm² of its foreign elements on the face, through all the doses (in unlimited growth, the precursor's) of the last cycle, or of most of the last ones where they swing. One usually is after some dose, so a real film may be impure. Growth doesn't count as self-limited where a longer dose of the precursor, or of a co-reactant with Al or Zn, was found to raise the deposit steeply, to several layers. All four functionals put every checked deposition from a halide, a carbonyl or RuO4 too far uphill, by about half of its enthalpy's mean size, so a lack of growth, or etching, may be false even where they agree. This model missed our pass mark against published processes (70% of each outcome right, and temperatures within 50 K, better than guessing their median and 75% in order). So did an earlier version, whose cases guided its changes. It ran at its own doses, on flat faces, and is fitted to no case, but wasn't built blind to any. Growth counted, self-limited or not, at any temperature that the paper tried, unless one foreign solid stayed favoured. The figures are rev-vdW-DF2's. Its new cases are too few for a pass. Of 6 processes that grew the metal, it grew it in 3, but all of those are just old cases with one more dose. In 6 that grew an oxide or a nitride, it grew no metal, but nothing else either. For 7 precursors, its temperatures of decomposition were a mean 219 K from the published ones (42% of the absolute temperature; +162 K with its sign), or 120 K (23%; +40 K) if their carbon can become graphite, against 85 K for guessing their median. Many of the published ones are only upper bounds, and one is disputed. On the old cases, which are no test of the changes, it grew the metal in 19 of the 24 that did (RPBE in 4, and rev-vdW-DF2 in 2 if every adsorbate crowds every other), and wrongly in 3 of the 11 that didn't. It was off by 78 K (16%; +58 K) in 18 lowest reported temperatures of growth, against 47 K for guessing, and by 267 K (50%; +255 K) in 8 of decomposition, or 126 K (24%; +37 K) with graphite, against 86 K. Temperatures outside 50 to 650 °C count as those ends, and without graphite 9 of the 15 precursors didn't decompose below 650 °C. Most of the processes that grew the metal burn the ligands of Ru, Rh or Ir, and none confirms the model's growth from a chloride, or of a silicide or an aluminide. The model also missed our pass mark on published processes for Co, Cu, Ni, Pt, W and four nitrides, with no silicide or aluminide among them. They were listed beforehand, but the model was then changed after runs on closely related cycles, and a few weren't calculated. In rev-vdW-DF2 it grew the metal in 13 of 15 that did (7 if every adsorbate crowds every other, and 4 in RPBE), though two of those were only a Cu precursor's own decomposition. The count stayed at 13 until more of nitrogen's steps were added, which made it 14, but that came after these results had been seen, so the gain is no test. It grew the metal in just 2 of 12 more that had been set aside as poorer tests. It grew a conducting nitride in 2 of 10 that did, and only from 450 °C. Of 28 that gave an oxide, another nitride or nothing, it wrongly grew the conductor in 11 (4 with that crowding), and nothing in 14. With O₂ or O₃ as the only co-reactant, all 12 processes of Co, Cu, Ni and W really gave oxides, but it gave the metal in 7. It was off by a mean 122 K (23% of the absolute temperature; +89 K with its sign) in 11 lowest reported temperatures of growth, most of all on the nitrides, against 79 K for guessing their median. In 11 temperatures of decomposition, many only bounds and none on Cu or Ni, it was off by 264 K (51%; +264 K), or 135 K (26%; +84 K) with graphite, against 66 K. Those figures count as 650 °C the 2 that didn't grow below that, and the 7 that didn't decompose (1 with graphite)."], "members": [{"member": "NiSi(010)", "note": "None up to 923 K in rev-vdW-DF2 and RPBE. Any metal from the precursor by itself grows at this compound face's rates, though it would soon cover the face, so such growth may be false. The precursor's carbon has no sink in the model's main runs, so any that stays shuts the face, and limits the growth by assumption. A lack of deposition by the precursor alone, or a window's upper end, is therefore no sign that it's stable. Each functional takes free Ni(tmeda)Cl2 at its own lowest spin, with 0 unpaired electrons in rev-vdW-DF2, but 2 in r²SCAN+rVV10 and 2 in RPBE. On the face they all began from rev-vdW-DF2's spin, so one that favours another may bind it too weakly, by up to several tenths of an eV. Near or below the simulated amounts of Ni*, DFT's layers rebuild the face or react, so their saturation is unsure, and a real face may go on reacting.", "optB88-vdW": 723.0}, {"member": "NiSi(111)", "note": "None up to 923 K in rev-vdW-DF2, r²SCAN+rVV10, optB88-vdW and RPBE. Any metal from the precursor by itself grows at this compound face's rates, though it would soon cover the face, so such growth may be false. The precursor's carbon has no sink in the model's main runs, so any that stays shuts the face, and limits the growth by assumption. A lack of deposition by the precursor alone, or a window's upper end, is therefore no sign that it's stable. In the other limit, if its carbon can also become graphite with no barrier, which may be too easy, the precursor alone first goes on depositing at 650 °C in rev-vdW-DF2. Each functional takes free Ni(tmeda)Cl2 at its own lowest spin, with 0 unpaired electrons in rev-vdW-DF2, but 2 in r²SCAN+rVV10 and 2 in RPBE. On the face they all began from rev-vdW-DF2's spin, so one that favours another may bind it too weakly, by up to several tenths of an eV."}, {"member": "NiSi₂(111)", "note": "None up to 923 K in rev-vdW-DF2, r²SCAN+rVV10 and optB88-vdW. Any metal from the precursor by itself grows at this compound face's rates, though it would soon cover the face, so such growth may be false. The precursor's carbon has no sink in the model's main runs, so any that stays shuts the face, and limits the growth by assumption. A lack of deposition by the precursor alone, or a window's upper end, is therefore no sign that it's stable. In the other limit, if its carbon can also become graphite with no barrier, which may be too easy, the precursor alone first goes on depositing at 575 °C in rev-vdW-DF2. Each functional takes free Ni(tmeda)Cl2 at its own lowest spin, with 0 unpaired electrons in rev-vdW-DF2, but 2 in r²SCAN+rVV10 and 2 in RPBE. On the face they all began from rev-vdW-DF2's spin, so one that favours another may bind it too weakly, by up to several tenths of an eV. Near or below the simulated amounts of Ni* and Cl*, DFT's layers rebuild the face or react, so their saturation is unsure, and a real face may go on reacting.", "RPBE": 923.0}, {"member": "δ-Ni₂Si(100)", "note": "None up to 923 K in RPBE. Any metal from the precursor by itself grows at this compound face's rates, though it would soon cover the face, so such growth may be false. The precursor's carbon has no sink in the model's main runs, so any that stays shuts the face, and limits the growth by assumption. A lack of deposition by the precursor alone, or a window's upper end, is therefore no sign that it's stable. In the other limit, if its carbon can also become graphite with no barrier, which may be too easy, the precursor alone first goes on depositing at 350 °C in rev-vdW-DF2. NiCl2 leaves as fast as its vapour pressure in the model allows at 350 to 375 °C in r²SCAN+rVV10. That rate is an upper bound, and the pressure can be several powers of ten off, so any etching, onset or end of growth there is unsure. Each functional takes free Ni(tmeda)Cl2 at its own lowest spin, with 0 unpaired electrons in rev-vdW-DF2, but 2 in r²SCAN+rVV10 and 2 in RPBE. On the face they all began from rev-vdW-DF2's spin, so one that favours another may bind it too weakly, by up to several tenths of an eV.", "r²SCAN+rVV10": 598.0, "optB88-vdW": 648.0}]}, {"quantity": "the lowest temperature at which the precursor by itself goes on depositing if its carbon can also become graphite with no barrier, in K", "methods_and_checks": ["Our own mean-field simulations of thermal ALD on one face of the film, every 25 °C from 50 to 650 °C, with rate constants from plane-wave DFT: rev-vdW-DF2's structures and vibrations, and each functional's single points. The model has only the film's own surface and buries free carbon only where a quantity says so, so it can miss the decomposition that ends a real window. It assumes that by-products never return, so that an uphill cycle can run, that a dose of Si or B limits itself, and that just one layer of a compound film can react in a cycle, and mixes freely. It also assumes that H and a co-reactant's own species don't crowd the precursor's, though in DFT's layers they do. Many windows rest on that, so a note gives rev-vdW-DF2's value with shared crowding where it differs. Each cycle has its own list of steps, whose choice can change a carbon-bearing precursor's growth hundreds of times, and decide whether there is any. A full layer can jam, since a step's products need their whole size in it, which can give a false lack of growth. Growth can be very sensitive to those sizes: making one residue 7% smaller cut one cycle's a hundredfold, and giving fragments that differ only in H their own sizes, in place of one, moved some onsets by over 200 K, in several functionals alike. Growth counts as the film's where it's near its composition, the precursor doesn't go on depositing with its residues, and no one foreign solid stays favoured, with over one atom a nm² of its foreign elements on the face, through all the doses (in unlimited growth, the precursor's) of the last cycle, or of most of the last ones where they swing. One usually is after some dose, so a real film may be impure. Growth doesn't count as self-limited where a longer dose of the precursor, or of a co-reactant with Al or Zn, was found to raise the deposit steeply, to several layers. All four functionals put every checked deposition from a halide, a carbonyl or RuO4 too far uphill, by about half of its enthalpy's mean size, so a lack of growth, or etching, may be false even where they agree. This model missed our pass mark against published processes (70% of each outcome right, and temperatures within 50 K, better than guessing their median and 75% in order). So did an earlier version, whose cases guided its changes. It ran at its own doses, on flat faces, and is fitted to no case, but wasn't built blind to any. Growth counted, self-limited or not, at any temperature that the paper tried, unless one foreign solid stayed favoured. The figures are rev-vdW-DF2's. Its new cases are too few for a pass. Of 6 processes that grew the metal, it grew it in 3, but all of those are just old cases with one more dose. In 6 that grew an oxide or a nitride, it grew no metal, but nothing else either. For 7 precursors, its temperatures of decomposition were a mean 219 K from the published ones (42% of the absolute temperature; +162 K with its sign), or 120 K (23%; +40 K) if their carbon can become graphite, against 85 K for guessing their median. Many of the published ones are only upper bounds, and one is disputed. On the old cases, which are no test of the changes, it grew the metal in 19 of the 24 that did (RPBE in 4, and rev-vdW-DF2 in 2 if every adsorbate crowds every other), and wrongly in 3 of the 11 that didn't. It was off by 78 K (16%; +58 K) in 18 lowest reported temperatures of growth, against 47 K for guessing, and by 267 K (50%; +255 K) in 8 of decomposition, or 126 K (24%; +37 K) with graphite, against 86 K. Temperatures outside 50 to 650 °C count as those ends, and without graphite 9 of the 15 precursors didn't decompose below 650 °C. Most of the processes that grew the metal burn the ligands of Ru, Rh or Ir, and none confirms the model's growth from a chloride, or of a silicide or an aluminide. The model also missed our pass mark on published processes for Co, Cu, Ni, Pt, W and four nitrides, with no silicide or aluminide among them. They were listed beforehand, but the model was then changed after runs on closely related cycles, and a few weren't calculated. In rev-vdW-DF2 it grew the metal in 13 of 15 that did (7 if every adsorbate crowds every other, and 4 in RPBE), though two of those were only a Cu precursor's own decomposition. The count stayed at 13 until more of nitrogen's steps were added, which made it 14, but that came after these results had been seen, so the gain is no test. It grew the metal in just 2 of 12 more that had been set aside as poorer tests. It grew a conducting nitride in 2 of 10 that did, and only from 450 °C. Of 28 that gave an oxide, another nitride or nothing, it wrongly grew the conductor in 11 (4 with that crowding), and nothing in 14. With O₂ or O₃ as the only co-reactant, all 12 processes of Co, Cu, Ni and W really gave oxides, but it gave the metal in 7. It was off by a mean 122 K (23% of the absolute temperature; +89 K with its sign) in 11 lowest reported temperatures of growth, most of all on the nitrides, against 79 K for guessing their median. In 11 temperatures of decomposition, many only bounds and none on Cu or Ni, it was off by 264 K (51%; +264 K), or 135 K (26%; +84 K) with graphite, against 66 K. Those figures count as 650 °C the 2 that didn't grow below that, and the 7 that didn't decompose (1 with graphite)."], "members": [{"member": "NiSi(010)", "note": "Any metal from the precursor by itself grows at this compound face's rates, though it would soon cover the face, so such growth may be false. The precursor's carbon has no sink in the model's main runs, so any that stays shuts the face, and limits the growth by assumption. A lack of deposition by the precursor alone, or a window's upper end, is therefore no sign that it's stable. Each functional takes free Ni(tmeda)Cl2 at its own lowest spin, with 0 unpaired electrons in rev-vdW-DF2, but 2 in r²SCAN+rVV10 and 2 in RPBE. On the face they all began from rev-vdW-DF2's spin, so one that favours another may bind it too weakly, by up to several tenths of an eV. Near or below the simulated amounts of Ni*, DFT's layers rebuild the face or react, so their saturation is unsure, and a real face may go on reacting."}, {"member": "NiSi(111)", "note": "No temperature can be given in r²SCAN+rVV10. With shared crowding, 898 K. Any metal from the precursor by itself grows at this compound face's rates, though it would soon cover the face, so such growth may be false. The precursor's carbon has no sink in the model's main runs, so any that stays shuts the face, and limits the growth by assumption. A lack of deposition by the precursor alone, or a window's upper end, is therefore no sign that it's stable. In the other limit, if its carbon can also become graphite with no barrier, which may be too easy, the precursor alone first goes on depositing at 650 °C in rev-vdW-DF2. Each functional takes free Ni(tmeda)Cl2 at its own lowest spin, with 0 unpaired electrons in rev-vdW-DF2, but 2 in r²SCAN+rVV10 and 2 in RPBE. On the face they all began from rev-vdW-DF2's spin, so one that favours another may bind it too weakly, by up to several tenths of an eV.", "rev-vdW-DF2": 923.0, "optB88-vdW": 898.0, "RPBE": 848.0}, {"member": "NiSi₂(111)", "note": "With shared crowding, 898 K. Any metal from the precursor by itself grows at this compound face's rates, though it would soon cover the face, so such growth may be false. The precursor's carbon has no sink in the model's main runs, so any that stays shuts the face, and limits the growth by assumption. A lack of deposition by the precursor alone, or a window's upper end, is therefore no sign that it's stable. In the other limit, if its carbon can also become graphite with no barrier, which may be too easy, the precursor alone first goes on depositing at 575 °C in rev-vdW-DF2. Each functional takes free Ni(tmeda)Cl2 at its own lowest spin, with 0 unpaired electrons in rev-vdW-DF2, but 2 in r²SCAN+rVV10 and 2 in RPBE. On the face they all began from rev-vdW-DF2's spin, so one that favours another may bind it too weakly, by up to several tenths of an eV. Near or below the simulated amounts of Ni* and Cl*, DFT's layers rebuild the face or react, so their saturation is unsure, and a real face may go on reacting.", "rev-vdW-DF2": 848.0, "r²SCAN+rVV10": 848.0, "optB88-vdW": 848.0, "RPBE": 723.0}, {"member": "δ-Ni₂Si(100)", "note": "With shared crowding, 673 K. Any metal from the precursor by itself grows at this compound face's rates, though it would soon cover the face, so such growth may be false. The precursor's carbon has no sink in the model's main runs, so any that stays shuts the face, and limits the growth by assumption. A lack of deposition by the precursor alone, or a window's upper end, is therefore no sign that it's stable. In the other limit, if its carbon can also become graphite with no barrier, which may be too easy, the precursor alone first goes on depositing at 350 °C in rev-vdW-DF2. NiCl2 leaves as fast as its vapour pressure in the model allows at 350 to 375 °C in r²SCAN+rVV10. That rate is an upper bound, and the pressure can be several powers of ten off, so any etching, onset or end of growth there is unsure. Each functional takes free Ni(tmeda)Cl2 at its own lowest spin, with 0 unpaired electrons in rev-vdW-DF2, but 2 in r²SCAN+rVV10 and 2 in RPBE. On the face they all began from rev-vdW-DF2's spin, so one that favours another may bind it too weakly, by up to several tenths of an eV.", "rev-vdW-DF2": 623.0, "r²SCAN+rVV10": 723.0, "optB88-vdW": 673.0, "RPBE": 848.0}]}, {"quantity": "the width of the film's window of self-limited growth up to 400 °C, in K (25 for each temperature in it)", "methods_and_checks": ["Our own mean-field simulations of thermal ALD on one face of the film, every 25 °C from 50 to 650 °C, with rate constants from plane-wave DFT: rev-vdW-DF2's structures and vibrations, and each functional's single points. The model has only the film's own surface and buries free carbon only where a quantity says so, so it can miss the decomposition that ends a real window. It assumes that by-products never return, so that an uphill cycle can run, that a dose of Si or B limits itself, and that just one layer of a compound film can react in a cycle, and mixes freely. It also assumes that H and a co-reactant's own species don't crowd the precursor's, though in DFT's layers they do. Many windows rest on that, so a note gives rev-vdW-DF2's value with shared crowding where it differs. Each cycle has its own list of steps, whose choice can change a carbon-bearing precursor's growth hundreds of times, and decide whether there is any. A full layer can jam, since a step's products need their whole size in it, which can give a false lack of growth. Growth can be very sensitive to those sizes: making one residue 7% smaller cut one cycle's a hundredfold, and giving fragments that differ only in H their own sizes, in place of one, moved some onsets by over 200 K, in several functionals alike. Growth counts as the film's where it's near its composition, the precursor doesn't go on depositing with its residues, and no one foreign solid stays favoured, with over one atom a nm² of its foreign elements on the face, through all the doses (in unlimited growth, the precursor's) of the last cycle, or of most of the last ones where they swing. One usually is after some dose, so a real film may be impure. Growth doesn't count as self-limited where a longer dose of the precursor, or of a co-reactant with Al or Zn, was found to raise the deposit steeply, to several layers. All four functionals put every checked deposition from a halide, a carbonyl or RuO4 too far uphill, by about half of its enthalpy's mean size, so a lack of growth, or etching, may be false even where they agree. This model missed our pass mark against published processes (70% of each outcome right, and temperatures within 50 K, better than guessing their median and 75% in order). So did an earlier version, whose cases guided its changes. It ran at its own doses, on flat faces, and is fitted to no case, but wasn't built blind to any. Growth counted, self-limited or not, at any temperature that the paper tried, unless one foreign solid stayed favoured. The figures are rev-vdW-DF2's. Its new cases are too few for a pass. Of 6 processes that grew the metal, it grew it in 3, but all of those are just old cases with one more dose. In 6 that grew an oxide or a nitride, it grew no metal, but nothing else either. For 7 precursors, its temperatures of decomposition were a mean 219 K from the published ones (42% of the absolute temperature; +162 K with its sign), or 120 K (23%; +40 K) if their carbon can become graphite, against 85 K for guessing their median. Many of the published ones are only upper bounds, and one is disputed. On the old cases, which are no test of the changes, it grew the metal in 19 of the 24 that did (RPBE in 4, and rev-vdW-DF2 in 2 if every adsorbate crowds every other), and wrongly in 3 of the 11 that didn't. It was off by 78 K (16%; +58 K) in 18 lowest reported temperatures of growth, against 47 K for guessing, and by 267 K (50%; +255 K) in 8 of decomposition, or 126 K (24%; +37 K) with graphite, against 86 K. Temperatures outside 50 to 650 °C count as those ends, and without graphite 9 of the 15 precursors didn't decompose below 650 °C. Most of the processes that grew the metal burn the ligands of Ru, Rh or Ir, and none confirms the model's growth from a chloride, or of a silicide or an aluminide. The model also missed our pass mark on published processes for Co, Cu, Ni, Pt, W and four nitrides, with no silicide or aluminide among them. They were listed beforehand, but the model was then changed after runs on closely related cycles, and a few weren't calculated. In rev-vdW-DF2 it grew the metal in 13 of 15 that did (7 if every adsorbate crowds every other, and 4 in RPBE), though two of those were only a Cu precursor's own decomposition. The count stayed at 13 until more of nitrogen's steps were added, which made it 14, but that came after these results had been seen, so the gain is no test. It grew the metal in just 2 of 12 more that had been set aside as poorer tests. It grew a conducting nitride in 2 of 10 that did, and only from 450 °C. Of 28 that gave an oxide, another nitride or nothing, it wrongly grew the conductor in 11 (4 with that crowding), and nothing in 14. With O₂ or O₃ as the only co-reactant, all 12 processes of Co, Cu, Ni and W really gave oxides, but it gave the metal in 7. It was off by a mean 122 K (23% of the absolute temperature; +89 K with its sign) in 11 lowest reported temperatures of growth, most of all on the nitrides, against 79 K for guessing their median. In 11 temperatures of decomposition, many only bounds and none on Cu or Ni, it was off by 264 K (51%; +264 K), or 135 K (26%; +84 K) with graphite, against 66 K. Those figures count as 650 °C the 2 that didn't grow below that, and the 7 that didn't decompose (1 with graphite)."], "members": [{"member": "NiSi(010)", "note": "Any metal from the precursor by itself grows at this compound face's rates, though it would soon cover the face, so such growth may be false. The precursor's carbon has no sink in the model's main runs, so any that stays shuts the face, and limits the growth by assumption. A lack of deposition by the precursor alone, or a window's upper end, is therefore no sign that it's stable. Each functional takes free Ni(tmeda)Cl2 at its own lowest spin, with 0 unpaired electrons in rev-vdW-DF2, but 2 in r²SCAN+rVV10 and 2 in RPBE. On the face they all began from rev-vdW-DF2's spin, so one that favours another may bind it too weakly, by up to several tenths of an eV. Such swings need the model's uniform layer, and may not be real. In rev-vdW-DF2 at 50 to 400 °C a dose converts or removes nearly all of the main solid in the one layer within reach, so with a deeper reach it might go on. Near or below the simulated amounts of Ni*, DFT's layers rebuild the face or react, so their saturation is unsure, and a real face may go on reacting."}, {"member": "NiSi(111)", "note": "With shared crowding, 0 K. Any metal from the precursor by itself grows at this compound face's rates, though it would soon cover the face, so such growth may be false. The precursor's carbon has no sink in the model's main runs, so any that stays shuts the face, and limits the growth by assumption. A lack of deposition by the precursor alone, or a window's upper end, is therefore no sign that it's stable. In the other limit, if its carbon can also become graphite with no barrier, which may be too easy, the precursor alone first goes on depositing at 650 °C in rev-vdW-DF2. Each functional takes free Ni(tmeda)Cl2 at its own lowest spin, with 0 unpaired electrons in rev-vdW-DF2, but 2 in r²SCAN+rVV10 and 2 in RPBE. On the face they all began from rev-vdW-DF2's spin, so one that favours another may bind it too weakly, by up to several tenths of an eV."}, {"member": "NiSi₂(111)", "note": "With shared crowding, 0 K. Any metal from the precursor by itself grows at this compound face's rates, though it would soon cover the face, so such growth may be false. The precursor's carbon has no sink in the model's main runs, so any that stays shuts the face, and limits the growth by assumption. A lack of deposition by the precursor alone, or a window's upper end, is therefore no sign that it's stable. In the other limit, if its carbon can also become graphite with no barrier, which may be too easy, the precursor alone first goes on depositing at 575 °C in rev-vdW-DF2. Each functional takes free Ni(tmeda)Cl2 at its own lowest spin, with 0 unpaired electrons in rev-vdW-DF2, but 2 in r²SCAN+rVV10 and 2 in RPBE. On the face they all began from rev-vdW-DF2's spin, so one that favours another may bind it too weakly, by up to several tenths of an eV. Near or below the simulated amounts of Ni* and Cl*, DFT's layers rebuild the face or react, so their saturation is unsure, and a real face may go on reacting.", "optB88-vdW": 250.0, "RPBE": 0.0}, {"member": "δ-Ni₂Si(100)", "note": "Any metal from the precursor by itself grows at this compound face's rates, though it would soon cover the face, so such growth may be false. The precursor's carbon has no sink in the model's main runs, so any that stays shuts the face, and limits the growth by assumption. A lack of deposition by the precursor alone, or a window's upper end, is therefore no sign that it's stable. In the other limit, if its carbon can also become graphite with no barrier, which may be too easy, the precursor alone first goes on depositing at 350 °C in rev-vdW-DF2. NiCl2 leaves as fast as its vapour pressure in the model allows at 350 to 375 °C in r²SCAN+rVV10. That rate is an upper bound, and the pressure can be several powers of ten off, so any etching, onset or end of growth there is unsure. Each functional takes free Ni(tmeda)Cl2 at its own lowest spin, with 0 unpaired electrons in rev-vdW-DF2, but 2 in r²SCAN+rVV10 and 2 in RPBE. On the face they all began from rev-vdW-DF2's spin, so one that favours another may bind it too weakly, by up to several tenths of an eV. At 50 °C in r²SCAN+rVV10 the cycles don't settle, but swing, and their mean is given. Such swings need the model's uniform layer, and may not be real. In rev-vdW-DF2 at 50 to 400 °C a dose converts or removes nearly all of the main solid in the one layer within reach, so with a deeper reach it might go on. Near or below the simulated amounts of Si*, DFT's layers rebuild the face or react, so their saturation is unsure, and a real face may go on reacting.", "r²SCAN+rVV10": 0.0, "optB88-vdW": 0.0, "RPBE": 0.0}]}]}